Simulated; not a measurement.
{"material": "F-43m GaAs(110) on Fm-3m CaF₂(110)", "family": "junctions of semiconductors and insulators", "design": {"substrate": "CaF2", "film": "GaAs", "fit": 1}, "method": "One abrupt interface between two stoichiometric slabs in vacuum, at 0 K, with the film strained to the substrate. Each crystal was relaxed beforehand in r²SCAN+rVV10 in VASP. The learned potential PET-MAD ranked its faces and endings, and with D3 chose the arrangement, and but for a ferromagnet set the film's thinning and inner displacements and each slab's far face, which DFT holds as they are. r²SCAN+rVV10 in our DFT code (PAW, 480 eV, dipole correction) relaxed up to 6 Å on each side of the interface, and the same atoms of each slab alone, for up to three pairs of endings. The values are those of the pair with the highest work of separation less what its two cuts cost in the potential. Band edges are those of the unstrained bulk crystals in HSE06, plus any spin–orbit shift from r²SCAN in VASP, lined up by the atoms' potentials in each slab's middle, and followed to the interface along any field there.", "check_against_measurements": {"summary": "The valence offsets were compared with published measurements on 103 pairs, whatever face was measured, and the conduction offsets on 40, many of them derived from measured gaps. They were 0.91 and 0.93 eV off (root mean square). Half of the valence offsets were within 0.38 eV, but 19 missed by over 1 eV, and the worst by 3.9 eV. Sorted afterwards, those with a face that is said to be made neutral by a partly filled plane, or with a warning of a field, did no better than predicting no change, and those with a gap of over 6 eV were about 1.2 eV off. The work and the dipole are unchecked. About a fifth of the library was added after this comparison: most of its magnets, ordered alloys and semimetals, every crystal of over 24 atoms, and those with Pr, Nd or a noble gas.", "properties": {"valence offset": {"bar": "missed, with a mean error in a change of 0.92 eV, against a bar of 0.35 and 1.76 for predicting no change", "least_change_taken_as_resolved": "0.95 eV"}, "conduction offset": {"bar": "missed, with a mean error in a change of 0.70 eV, against a bar of 0.35 and 1.42 for predicting no change", "least_change_taken_as_resolved": "0.95 eV"}}}, "known_limit": "Our DFT code often warns that a k-mesh, which is shifted off Γ, lacks the crystal's symmetry. For 107 bulk crystals with that warning, the HSE06 gaps were within 0.1 eV of VASP's. Its effect on the slabs is untested.", "warnings": ["Nothing tests whether the two crystals would react, or whether this interface could be grown. Other faces, endings or oxygen contents can give very different values."], "substrate": {"formula": "CaF2", "space_group": "Fm-3m", "lattice_lengths_A": [5.427, 5.427, 5.427], "face": "(110)", "cells_in_the_ending": 1, "outer_planes_before_relaxing": "CaF₂, CaF₂ at 1.9 Å", "hse06_gap_eV": 9.49, "spin_orbit_coupling_included": false, "bare_ionisation_energy_eV": 8.78, "bare_electron_affinity_eV": -0.71}, "film": {"formula": "GaAs", "space_group": "F-43m", "lattice_lengths_A": [5.65, 5.65, 5.65], "face": "(110)", "cells_in_the_ending": 1, "outer_planes_before_relaxing": "GaAs, GaAs at 2.0 Å", "hse06_gap_eV": 1.31, "spin_orbit_coupling_included": true, "bare_ionisation_energy_eV": 5.08, "bare_electron_affinity_eV": 3.78}, "fit": "1 cell of GaAs(110) on 1 of CaF₂(110), with [1-10] along [1-10], in 20.8 Å² and 54 atoms; the film is strained by −3.9% and −3.9% in the plane and +2.5% along its normal", "values": {"valence_offset_eV": 6.35, "conduction_offset_eV": -1.84, "work_of_separation_J_per_m2": 0.63, "shortest_distance_across_A": 2.05, "interface_dipole_eV": 2.66, "alignment": "straddling (type I), with the lower conduction edge in GaAs and the higher valence edge in GaAs"}, "standard_errors": {}, "definitions": {"valence_offset_eV": "The film's valence edge less the substrate's.", "conduction_offset_eV": "The film's conduction edge less the substrate's.", "work_of_separation_J_per_m2": "The energy to part the interface into two relaxed slabs, with the film still strained.", "shortest_distance_across_A": "The shortest distance between an atom of the substrate and one of the film.", "interface_dipole_eV": "How far joining raises the film's levels against the substrate's, from where a common vacuum level puts them."}, "search": ["the learned potential PET-MAD, with D3's dispersion, relaxed 32 placings, and has a work of separation of 0.83 J/m² for this one", "CaF₂ ends, before relaxing and in one cell of its face, in CaF₂, CaF₂ at 1.9 Å", "GaAs ends, before relaxing and in one cell of its face, in GaAs, GaAs at 2.0 Å"], "other_endings": [], "bonding": "shortest distance across 2.05 Å (Ga–F, the film's atom first); contacts within 1.17 times their covalent radii and 0.7 Å of both atoms' shortest: Ga–F 4.8 per nm² at 2.05 Å, As–Ca 4.8 per nm² at 2.93 Å", "structure": {"cell_A": [[3.837, 0.0, 0.0], [0.0, 5.427, 0.0], [0.0, 0.0, 56.0]], "symbols": "Ca F F Ca F F Ca F F Ca F F Ca F F Ca F F Ca F F Ca F F Ca F F Ca F F Ga As Ga As Ga As Ga As Ga As Ga As Ga As Ga As Ga As Ga As Ga As Ga As", "substrate_atoms": 30, "positions_from_the_learned_potential_A": [[1.92, 2.71, 6.87], [0.0, 4.0, 6.69], [0.0, 1.43, 6.68], [0.0, 5.43, 8.54], [1.92, 1.35, 8.64], [1.92, 4.08, 8.64], [1.92, 2.71, 10.56], [0.0, 4.07, 10.53], [0.0, 1.35, 10.52], [0.0, 0.0, 12.45], [1.92, 1.36, 12.45], [1.92, 4.07, 12.45], [1.92, 2.71, 14.37], [0.0, 4.07, 14.37], [0.0, 1.36, 14.37], [0.0, 0.0, 16.29], [1.92, 1.36, 16.29], [1.92, 4.07, 16.29], [1.92, 2.71, 18.21], [0.0, 4.07, 18.21], [0.0, 1.36, 18.21], [3.84, 5.42, 20.08], [1.92, 1.36, 20.23], [1.92, 4.08, 20.12], [1.92, 2.79, 22.02], [0.0, 4.11, 21.98], [3.84, 1.42, 22.39], [0.0, 5.27, 24.06], [1.92, 1.03, 24.97], [1.92, 4.11, 23.79], [3.83, 4.97, 48.61], [1.91, 0.75, 49.32], [1.92, 1.82, 47.09], [0.0, 3.24, 46.95], [3.84, 4.57, 44.91], [1.92, 0.56, 44.97], [1.92, 1.83, 42.9], [3.83, 3.24, 42.9], [3.83, 4.55, 40.85], [1.92, 0.53, 40.85], [1.92, 1.83, 38.8], [3.83, 3.24, 38.8], [3.83, 4.55, 36.75], [1.92, 0.53, 36.75], [1.92, 1.83, 34.7], [3.83, 3.24, 34.7], [3.83, 4.55, 32.65], [1.92, 0.53, 32.65], [1.92, 1.83, 30.6], [3.83, 3.25, 30.62], [3.84, 4.52, 28.55], [1.92, 0.52, 28.57], [1.92, 2.05, 26.67], [3.84, 3.42, 26.42]], "relaxed_positions_A": [[1.92, 2.71, 6.87], [0.0, 4.0, 6.69], [0.0, 1.43, 6.68], [0.0, 5.43, 8.54], [1.92, 1.35, 8.64], [1.92, 4.08, 8.64], [1.92, 2.71, 10.56], [0.0, 4.07, 10.53], [0.0, 1.35, 10.52], [0.0, 0.0, 12.45], [1.92, 1.36, 12.45], [1.92, 4.07, 12.45], [1.92, 2.71, 14.37], [0.0, 4.07, 14.37], [0.0, 1.36, 14.37], [0.0, 0.0, 16.29], [1.92, 1.36, 16.29], [1.92, 4.07, 16.29], [1.92, 2.71, 18.21], [0.0, 4.07, 18.21], [0.0, 1.36, 18.21], [3.84, 5.42, 20.13], [1.92, 1.36, 20.15], [1.92, 4.08, 20.08], [1.92, 2.74, 22.0], [-0.0, 4.0, 21.9], [3.84, 1.32, 22.19], [0.0, 5.3, 23.97], [1.92, 1.15, 24.66], [1.92, 4.21, 23.62], [3.83, 4.98, 48.43], [1.92, 0.76, 49.13], [1.92, 1.83, 46.9], [0.0, 3.26, 46.76], [3.84, 4.58, 44.73], [1.92, 0.57, 44.78], [1.92, 1.84, 42.71], [3.84, 3.26, 42.71], [3.84, 4.56, 40.66], [1.92, 0.54, 40.66], [1.92, 1.84, 38.61], [3.84, 3.26, 38.61], [3.84, 4.56, 36.56], [1.92, 0.54, 36.56], [1.92, 1.84, 34.51], [3.84, 3.26, 34.51], [3.84, 4.56, 32.47], [1.92, 0.54, 32.47], [1.92, 1.84, 30.42], [3.84, 3.26, 30.42], [3.84, 4.53, 28.36], [1.92, 0.54, 28.36], [1.92, 2.07, 26.49], [3.84, 3.42, 26.22]], "largest_force_eV_per_A": 0.068}, "run_times": ["structure search with the learned potential PET-MAD and D3 (54 atoms): 135 s on 16 vCPUs (AMD EPYC).", "r²SCAN+rVV10 potentials and edges of a bulk crystal in our DFT code, 2 runs (2 to 3 atoms): 9 s each on 16 vCPUs (Intel Xeon).", "HSE06 band edges of a bulk crystal in our DFT code, 2 runs (2 to 3 atoms): 5 to 11 s each on 16 vCPUs (Intel Xeon).", "r²SCAN+rVV10 relaxation of a slab in our DFT code (54 atoms): 303 s on 16 vCPUs (AMD EPYC).", "r²SCAN+rVV10 single point of a slab in our DFT code, 3 runs (24 to 54 atoms): 13 to 41 s each on 16 vCPUs (AMD EPYC).", "r²SCAN+rVV10 relaxation of a slab in our DFT code, 2 runs (24 to 30 atoms): 18 to 35 s each on 16 vCPUs (AMD EPYC)."]}